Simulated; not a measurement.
{"formula": "V12Pt3Al", "space_group": "Pmmm", "property": "a calculation that gave no result", "of": {"calculation": "magnetocrystalline anisotropy", "settings": {"functional": "r2SCAN", "self-consistent": false}}, "method": {"name": "magnetocrystalline anisotropy, for the crystal as relaxed in r²SCAN", "program": "dft"}, "caution": "The crystal's structure or ground state is in some doubt; see the notes after the results.", "structure": {"cell": {"a": 4.769, "b": 4.782, "c": 9.579}, "sites": [["V", "2i", 0.2498, 0, 0], ["V", "2j", 0.2515, 0, 0.5], ["V", "2r", 0, 0.5, 0.1211], ["V", "2r", 0, 0.5, 0.3699], ["V", "4v", 0.5, 0.2491, 0.2525], ["Pt", "1f", 0.5, 0.5, 0], ["Pt", "2q", 0, 0, 0.2485], ["Al", "1h", 0.5, 0.5, 0.5]], "relaxed_in": "r²SCAN", "starting_structure": "a guess, made by putting other elements into another crystal's structure, and relaxing or resizing it with learned potentials"}, "ground_state": {"method": "r²SCAN", "program": "dft", "energy_above_hull_meV_per_atom": 22, "magnetic_order": "antiferromagnetic", "kind_of_order_is_decided_in_this_method": false}, "notes_on_the_results": {"notes": ["The anisotropy is not settled, since the spins' response to spin–orbit coupling comes out unstable. An unstable response may be the method's fault, or the calculated collinear order may be no minimum.", "The remaining notes are on the crystal's structure and ground state.", "The magnetic order is undecided, since the lowest states are too close to rank with confidence. DFT often gives a metal weak moments that the real one lacks, so this one's may not be real."]}, "run_times": {"this_calculation": ["r²SCAN single point with force-theorem magnetic anisotropy, stopped by an error, 3 runs (16 atoms, 160 k-points, spin-polarised): 6.5 to 9.5 min each on 16 vCPUs, summing to 23 min."]}}